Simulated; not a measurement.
{"capacitor": "A film of wurtzite Al₀.₆₇Sc₀.₃₃N (0001), 8 cation planes thick, at the polar bulk's lattice, between Ti-ended TiN(111) electrodes, polarised upwards, with one added H atom in the layer of cation plane 4", "model": "It's a periodic stack at 0 K, which starts as one domain with abrupt, coherent interfaces, though the search may move their outermost anions. One slab of the electrode joins the film's top to the next image's bottom, which shorts the capacitor. The cell's area is 55.3 Å², each plane has 6 of the film's cations, and the electrodes are strained onto it. The alloy is one ordered arrangement, with the same composition in every layer, and its rarer cations in zigzag chains of neighbours across the film, so its gap can differ from a random alloy's. Unless a change is named, the film starts stoichiometric, in whole bilayers. Polarisation is counted from the flat, layered form's, so it points to the metal-polar face.", "method": "Plane-wave PAW DFT in VASP 6.6.1 at 520 eV, with 3 irreducible k-points, Gaussian smearing of 0.15 eV and no spin. For each face the learned potential PET-MAD proposed structures, from a basin-hopping search of the registry and the outermost atoms' places, at one orientation of the electrode. Where it found several low ones, they were ranked by three DFT steps each, in a film of 6 cation planes whose middle was held as in the bulk. The whole stack's atoms and its third cell vector were then relaxed in r²SCAN+rVV10, with PET-MAD proposing the steps. Every other method is a single point on that structure. In that relaxed stack PET-MAD tried 24 places for the atom. After three DFT steps its best starts had 0.00 eV and 0.13 eV over the one that was relaxed in r²SCAN+rVV10, as a neutral cell. The defect repeats every 55 Å² (1.8×10¹⁴ cm⁻²), with its nearest image 5.6 Å away. A defect can trade electrons with the electrodes, and a charged one is then a sheet of charge, which can cost more than a dilute one would. The H comes from H₂ at 0 K, with no zero-point energy or correction of the molecule's binding. Where atoms took each other's sites, the defect is given where it ended. The bands' shifts are those of the electrostatic potential at the cations. A barrier is the distance from the Fermi level to the film's band edge, extrapolated to its outermost cations along the straight line of the electrostatic potential at its middle's atoms, whose slope is the field. In a polar (001) fluorite that line is fitted with a tail from each face, which falls to 31% a plane, so its field is the one that the middle would have without the faces' distortions. r²SCAN+rVV10's edges are those of a crystal that repeats the film's middle, on a Γ-centred mesh and without spin–orbit coupling. A layer's offset is null where it lacks a fifth or more of the bulk's anions.", "known_errors": "These energies have no measured values to be checked against. Faces of nearly the same energy can have very different barriers, and the search can miss a lower one. Between HfO₂, Hf₀.₅Zr₀.₅O₂ and ZrO₂ on one electrode, beyond the usual shift between those films, 30% of the barriers differed by over 0.25 eV (14% of their mean), and the worst by 2.5 eV, which can reverse the change on switching. So such a difference may come from the face that was found, and not from the film or electrode.", "numerical_checks": "The relaxation took 5 DFT points, and left a largest force of 0.026 eV/Å. A single point with spin ended with no moment over 0.05 µB.", "doubts": ["The electrode is strained by up to 5.6%."], "the_film's_bulk": {"lattice": "stress-free", "atoms_in_its_cell": 12, "that_cell's_r²SCAN+rVV10_edges_A": [5.636, 5.657, 4.96], "angles_deg": [90.0, 90.0, 119.9], "gaps_eV": {"r²SCAN+rVV10": 3.28, "PBEsol": 2.8, "LDA": 2.75, "RPBE": 2.94, "TASK": 3.93, "HSE06": 4.2}, "the_polar_phase's_r²SCAN+rVV10_polarisation_across_the_film_uC_per_cm2": 106.3, "its_PBEsol_optical_permittivity": 5.7}, "the_electrodes": {"crystal": "rock-salt TiN", "face": "Ti-ended TiN(111)", "r²SCAN+rVV10_bulk_a_b_c_A": [4.222, 4.222, 4.222], "principal_strains_to_fit_the_film_percent": [-5.1, -5.6], "atomic_planes": 7, "atoms_in_its_first_plane": {"Ti": 8}}, "energy_to_make_it_eV": {"r²SCAN+rVV10": 1.4, "PBEsol": 1.15, "LDA": 1.04, "RPBE": 1.39, "the_methods_agree_in_sign": "yes", "PBEsol_on_a_finer_k-mesh": 1.15}, "without_the_defect": {"outcome": "It stays polar, with 106% of the bulk's polarisation across its middle.", "r²SCAN+rVV10_barriers_at_the_bottom_and_top_eV": {"for_electrons": [0.73, 1.78], "for_holes": [2.67, 1.62]}, "r²SCAN+rVV10_upward_field_MV_per_cm": 6.0}, "r²SCAN+rVV10_surroundings": {"the_moved_or_added_atom": {"height_above_the_bottom_cation_plane_A": 6.41, "its_nearest_atoms_A": "N 1.03; Al 2.10; Al 2.10; Sc 2.19; N 2.40; N 2.40; N 2.72; N 2.72", "Bader_charge_e": 0.34}, "electrons_that_the_electrode's_own_atoms_gain_at_the_bottom_and_top_by_Bader": [0.21, -0.02], "cation_planes_from_the_bottom": {"height_A": [0.0, 2.44, 4.9, 7.48, 10.0, 12.52, 15.03, 17.56], "cations'_offset_above_their_layer's_anions_A": [0.58, 0.47, 0.46, 0.56, 0.58, 0.58, 0.56, 0.6], "that_offset_in_the_bulk_A": [0.5, 0.5, 0.5, 0.5, 0.5, 0.5, 0.5, 0.5], "states_at_the_Fermi_level_per_eV_and_cation": [0.05, 0.012, 0.0024, 0.0005, 0.00021, 0.00086, 0.0051, 0.017], "cations'_mean_Bader_charge_e": [2.14, 2.22, 2.23, 2.23, 2.22, 2.22, 2.22, 1.71], "that_offset_without_the_defect_A": [0.63, 0.53, 0.53, 0.54, 0.54, 0.54, 0.53, 0.56], "the_defect's_shift_of_the_bands_against_the_Fermi_level_eV": [-0.11, -0.36, -0.56, -0.9, -0.64, -0.47, -0.28, -0.13]}}, "r²SCAN+rVV10_structure": {"formula": "Sc16N72Al32Ti32H1", "cell_A": [[5.636, 0.0, 0.0], [0.0, 9.81, 0.0], [0.143, -4.885, 30.071]], "only_these_atoms_are_printed": "those within 4.5 Å of the defect", "atoms_x_y_z_A": "N 5.51 0.00 2.26; Al 4.71 1.73 2.52; Al 4.71 8.09 2.52; N 4.63 1.82 4.39; N 4.63 8.00 4.39; N 2.11 0.01 4.51; Sc 0.03 0.01 4.57; Al 2.86 1.68 4.99; Al 2.86 8.14 4.99; Al 0.04 3.24 5.01; Al 0.04 6.58 5.01; H 4.47 0.00 6.41; N 2.90 1.76 6.88; N 0.09 3.13 6.89; N 0.09 6.69 6.89; N 2.90 8.07 6.89; N 5.35 0.01 6.95; Sc 1.87 0.01 7.37; Al 1.88 3.25 7.49; Al 1.88 6.58 7.49; Al 4.66 1.76 7.55; Al 4.66 8.06 7.55; N 4.61 1.77 9.40; N 4.61 8.05 9.40; N 1.98 0.00 9.48; Al 2.81 1.68 10.00; Al 2.81 8.15 10.00; Sc 5.56 0.00 10.03"}, "run_times": ["r²SCAN+rVV10 relaxation of the film's bulk crystal in VASP (12 atoms): 1,844 s on 32 vCPUs (AMD EPYC).", "r²SCAN+rVV10, PBEsol, LDA, RPBE, TASK band edges of the film's bulk crystal in VASP (12 atoms): 82 s on 32 vCPUs (Intel Xeon).", "HSE06 band edges of the film's bulk crystal in VASP (12 atoms): 927 s on 32 vCPUs (AMD EPYC).", "r²SCAN+rVV10 Berry phases and PBEsol optical permittivity of the film's bulk crystal in VASP (12 atoms): 672 s on 32 vCPUs (AMD EPYC).", "r²SCAN+rVV10 relaxation of an electrode's bulk crystal in VASP (8 atoms): 752 s on 16 vCPUs (AMD EPYC).", "r²SCAN+rVV10 relaxation and single points of a molecule in VASP (2 atoms): 117 s on 16 vCPUs (AMD EPYC).", "search for an interface's structure with the learned potential PET-MAD, 2 runs (104 atoms): 495 to 572 s each on 32 vCPUs (AMD EPYC, Intel Xeon).", "first relaxation of a capacitor with the learned potential PET-MAD, 5 runs (128 to 152 atoms): 16 to 29 s each on 8 vCPUs (AMD EPYC).", "r²SCAN+rVV10 relaxation of a capacitor in VASP, with steps from PET-MAD, 8 runs (128 to 153 atoms): 1,398 to 3,572 s each on 32 vCPUs (AMD EPYC, Intel Xeon).", "search for a defect's site with the learned potential PET-MAD (152 atoms): 69 s on 32 vCPUs (Intel Xeon).", "r²SCAN+rVV10 single point of a capacitor in VASP, with Bader charges by critic2, 2 runs (152 to 153 atoms): 999 to 1,287 s each on 32 vCPUs (Intel Xeon).", "PBEsol, LDA, RPBE single points of a capacitor in VASP, 2 runs (152 to 153 atoms): 812 to 909 s each on 32 vCPUs (AMD EPYC, Intel Xeon).", "PBEsol single point of a capacitor in VASP, 2 runs (152 to 153 atoms): 941 to 1,254 s each on 32 vCPUs (AMD EPYC, Intel Xeon).", "r²SCAN+rVV10 single point of a capacitor with spin in VASP, 2 runs (152 to 153 atoms): 2,312 to 2,664 s each on 32 vCPUs (AMD EPYC, Intel Xeon).", "TASK single point of a capacitor in VASP (152 atoms): 976 s on 32 vCPUs (AMD EPYC).", "r²SCAN+rVV10 band edges and Berry phase of a crystal that repeats the film's middle in VASP (12 atoms): 92 s on 32 vCPUs (AMD EPYC)."]}